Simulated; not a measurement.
{"reaction": "MoCl5 + CH3SH → Mo(CH3S)Cl4 + HCl", "what": "Protolysis in the gas: the CH3S of CH3SH takes the place of Cl on Mo, and that leaves with its H.", "about": "One reaction of two uncharged molecules in the gas. The first is a precursor for atomic layer or chemical vapour deposition, a fragment of one or the product of its earlier exchanges, and the other a co-reactant, etchant, by-product or radical that it may meet. Such reactions run where doses overlap, and are only analogues of those on a surface. The reaction was listed by rule, so the same pair may react faster in another way, and its molecules may never have been made. Each is taken as a monomer, though some, such as BH3 and many of Al's, dimerise. Formulas show which atoms are joined, and no multiple bonds.", "method": {"program": "PySCF 2.15.1, in Gaussian basis sets with density fitting. Elements beyond Kr have scalar-relativistic core potentials, and lighter ones no relativity.", "search": "The learned potential OrbMol-v2 searched each molecule's shapes, conformers and spins. It sought the path from random guesses with the bonds half made, and by drawing the free molecules together, and followed each saddle down on both sides. Isomers of one complex are taken to interconvert freely.", "structures": "The lowest few forms of each molecule and the lowest path's saddles were relaxed in ωB97X-D3(BJ), in def2-TZVP with def2-SVP on C and H. So were that path's intermediates, and the reactants' complex and the deepest one where the potential binds them by over 34 kJ/mol, in one whole spin. That functional also gave the harmonic vibrations (by finite differences), the dipoles, the Mayer bond orders and the Hirshfeld charges, whose free atoms are spherical, spin-restricted Hartree–Fock ones.", "energies": "Single points on those structures in def2-TZVPD, with no counterpoise correction. ωB97M-V is the main method, and each molecule has the spin that is lowest in it. Open shells are unrestricted, and so is a singlet saddle, pair's complex or molecule with a partly filled d shell, where ωB97X-D3(BJ) finds that lower. Those states were tested for stability only in that functional, from which the others start. The d⁰ molecules of Cr, Ru and Os were tested too, unless a doubt says otherwise, but are taken as open shells only where all four functionals prefer that by 8 kJ/mol or more, since exact exchange favours it. Other singlet molecules are restricted and untested. r²SCAN has no exact exchange, and usually puts barriers too low. Spin–orbit coupling is left out, but for the levels of free O, OH and halogen atoms, which are from separate first-order PBE0 runs in our DFT code.", "CCSD(T)": "On restricted Hartree–Fock orbitals with a frozen core, in def2-TZVPP, plus MP2's change on going to def2-QZVPP. It isn't extrapolated to a complete basis. Transition metals' outer s and p shells, and the d shells of Ga to Br and In to I, are correlated in these valence bases with no counterpoise correction, which overbinds their saddles and complexes (by up to 26 kJ/mol, or 39%, in a few tests in MP2).", "thermal_terms": "Ideal gases at 1 bar, of rigid rotors with unscaled harmonic vibrations, each in one conformer. The entropy of modes under about 100 cm⁻¹ is damped by Grimme's formula. All the methods share these terms.", "rates": "Transition-state theory from the free reactants over each saddle, with Eckart's tunnelling. That is in series with their meeting, as hard spheres 5 Å across, and with the products' parting, by detailed balance with such a meeting (or for a single product, with its falling apart at kT/h). They're forward rates, in the limit of high pressure, with any complex in a steady state. An error of 10 kJ/mol changes one eightfold at 300 °C. The shared entropies' error can be tenfold too, and isn't in the spread."}, "known_errors": ["Against measurements on small molecules, ωB97M-V missed three of our five marks. Its reaction enthalpies are off by 7 kJ/mol on average (8%) in 27 cases with no transition metal, which passed, and by 20 (24%) in 14 with one, which missed. Its 16 rates of abstraction are off threefold on average, which passed. Its 12 other rates are off twentyfold, and their changes between like cases by 106%, which missed. The worst are its only two of transition metals: Ti(NMe2)4 with NH3 is ten million times too slow, for no known reason, and Fe(CO)4 with H2, which changes spin, 20,000 times too fast. Its 20 activation energies are off by 7 kJ/mol (42%), which missed. In that order CCSD(T), which lacks that Ti case, is off by 6%, 16%, elevenfold, eightfold and 21%. Four more cases have no calculated rate. Nearly all the rates are of silanes and germanes, and none is of Mo, W, Ru, Rh or Ir, nor of an exchange between centres, a silylation, an addition to an oxo or a transfer of O.", "In 47 random cases with a rate, most of them small, a separate search from other random starts gave one over ten times higher in 1 (2%), by 300,000 times, and over ten times lower in 2.", "DFT refines only the potential's lowest saddle for a stage, unless that fails. "], "molecules": {"MoCl5": {"spin": "doublet", "reacting_bonds": ["Mo–Cl 2.28 Å, order 1.13"], "charges_e": ["Mo +0.65"], "dipole_D": 1.23, "symmetry_number": 2}, "CH3SH": {"spin": "singlet", "reacting_bonds": ["H–S 1.34 Å, order 0.98"], "dipole_D": 1.59, "symmetry_number": 1}, "Mo(CH3S)Cl4": {"spin": "doublet", "reacting_bonds": ["Mo–S 2.22 Å, order 1.43"], "charges_e": ["Mo +0.60"], "dipole_D": 3.03, "symmetry_number": 1}, "HCl": {"spin": "singlet", "reacting_bonds": ["H–Cl 1.28 Å, order 0.99"], "dipole_D": 1.26, "symmetry_number": 1}}, "reaction_enthalpy_at_298_K_kJ_mol": {"ωB97M-V": -35.0, "PW6B95-D3(BJ)": -40.2, "PBE0-D3(BJ)": -41.9, "r²SCAN-D4": -40.2, "CCSD(T)": -43.6, "range": "8.6 kJ/mol, 21% of their mean size", "signs": "agree"}, "of_which_zero_point_kJ_mol": -3.1, "reaction_entropy_at_298_K_J_mol_K": -25.6, "ωB97M-V_reaction_free_energy_at_1_bar_kJ_mol": {"100 °C": -25.4, "200 °C": -22.8, "300 °C": -20.4, "400 °C": -18.0}, "paths": [{"whole_spin": "doublet", "tries": 192, "path": "The lowest found. A lower one may exist.", "stages": [{"saddle_between": "the reactants' complex and the products' complex, by descents in DFT", "imaginary_mode_cm-1": "667i", "enthalpy_over_the_free_reactants_at_298_K_kJ_mol": {"ωB97M-V": 4.8, "PW6B95-D3(BJ)": -5.5, "PBE0-D3(BJ)": -15.6, "r²SCAN-D4": -15.6, "CCSD(T)": -1.4, "range": "20.4 kJ/mol, 238% of their mean size", "signs": "differ"}, "of_which_zero_point_kJ_mol": -4.0, "entropy_at_298_K_J_mol_K": -178.6, "parting": ["Mo–Cl 2.66 Å, order 0.54", "H–S 1.67 Å, order 0.38"], "forming": ["Mo–S 2.45 Å, order 0.90", "H–Cl 1.49 Å, order 0.53"], "charge_on_the_first_reactants_atoms_e": -0.1, "spin_on_them": 1.03, "structure_Å": "Mo 0.00 0.00 0.00; Cl -0.83 0.90 -1.91; Cl -1.94 -1.04 0.34; Cl 2.37 1.15 -0.37; Cl 1.02 -1.46 1.42; Cl -0.17 1.77 1.32; C 1.26 -0.89 -3.20; H 1.98 -1.52 -3.74; H 0.26 -1.02 -3.62; H 1.56 0.17 -3.28; S 1.31 -1.44 -1.49; H 2.32 -0.22 -0.95"}], "lowest_complexes_found": [{"what": "the reactants' complex", "enthalpy_over_the_free_reactants_at_298_K_kJ_mol": {"ωB97M-V": -64.3, "PW6B95-D3(BJ)": -68.8, "PBE0-D3(BJ)": -69.3, "r²SCAN-D4": -63.8, "range": "5.5 kJ/mol, 8% of their mean size", "signs": "agree"}, "entropy_at_298_K_J_mol_K": -167.5, "parting": ["Mo–Cl 2.29 Å, order 1.06", "H–S 1.34 Å, order 0.94"], "forming": ["Mo–S 2.63 Å, order 0.59", "H–Cl 2.81 Å, order 0.00"], "charge_on_the_first_reactants_atoms_e": -0.24, "spin_on_them": 1.0}]}], "rates": {"°C": [100, 200, 300, 400], "log10_rate_constant_cm3_per_molecule_and_s": {"ωB97M-V": [-16.3, -16.0, -15.8, -15.6], "PW6B95-D3(BJ)": [-15.0, -15.0, -14.9, -14.8], "PBE0-D3(BJ)": [-13.6, -13.8, -14.0, -14.0], "r²SCAN-D4": [-13.6, -13.8, -14.0, -14.0], "CCSD(T)": [-15.6, -15.4, -15.3, -15.1], "range": [2.7, 2.2, 1.8, 1.6]}, "ωB97M-V_log10_chance_per_collision": [-6.9, -6.6, -6.4, -6.2], "ωB97M-V_limited_at_300_°C_by": "a saddle", "ωB97M-V_tunnelling_factor_at_the_highest_saddle": [1.3, 1.2, 1.1, 1.1]}, "run_times": ["search over shapes, conformers and spins, with the learned potential OrbMol-v2, 4 runs (2 to 10 atoms): 10 to 33 s each on 4 vCPUs (AMD EPYC, Intel Xeon).", "ωB97X-D3(BJ) relaxations and vibrations, and single points in four functionals, in PySCF (6 atoms): 1,621 s on 16 vCPUs (AMD EPYC).", "ωB97X-D3(BJ) relaxations and vibrations, and single points in four functionals, in PySCF, 2 runs (2 to 6 atoms): 8 to 39 s each on 4 vCPUs (AMD EPYC).", "ωB97X-D3(BJ) relaxations and vibrations, and single points in four functionals, in PySCF (10 atoms): 2,662 s on 8 vCPUs (AMD EPYC).", "search for a reaction's path, with the learned potential OrbMol-v2, 2 runs (12 atoms): 231 to 516 s each on 16 vCPUs (AMD EPYC).", "ωB97X-D3(BJ) saddle search and vibrations, and single points in four functionals, in PySCF (12 atoms): 4,541 s on 16 vCPUs (AMD EPYC).", "ωB97X-D3(BJ) relaxation of a complex, its vibrations, and single points in four functionals, in PySCF (12 atoms): 2,015 s on 16 vCPUs (AMD EPYC).", "CCSD(T) in PySCF, with no result as it passed its time limit: 24,004 s on 32 vCPUs (AMD EPYC).", "CCSD(T) in a triple-zeta basis, and MP2 in that and a quadruple-zeta one, in PySCF (12 atoms): 21,379 s on 60 vCPUs (Intel Xeon).", "CCSD(T) in a triple-zeta basis, and MP2 in that and a quadruple-zeta one, in PySCF (6 atoms): 2,445 s on 16 vCPUs (AMD EPYC).", "CCSD(T) in a triple-zeta basis, and MP2 in that and a quadruple-zeta one, in PySCF, 2 runs (2 to 6 atoms): 4 to 28 s each on 4 vCPUs (AMD EPYC).", "CCSD(T) in a triple-zeta basis, and MP2 in that and a quadruple-zeta one, in PySCF (10 atoms): 12,912 s on 32 vCPUs (AMD EPYC)."]}